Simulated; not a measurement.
{"property": "energy of a planar fault in a random alloy", "host": "W", "host_structure": "bcc", "alloy": "W(1−x)Ti(x) at x = 0.083", "fault": "midpoint of the slip by 1/2[1 -1 1] on (1 1 0)", "series": ["The midpoint of the slip by 1/2[1 -1 1] on (1 1 0) in bcc W(1−x)Ti(x)", "The midpoint of the slip by 1/2[1 -1 1] on (1 1 0) in bcc W with a guest on a twelfth of the sites of W"], "definition": "The energy is the excess over the same cell before it slips, for each unit of area. The midpoint lies at or near the top of the slip's barrier. It's the mean over six planes, each slipped in turn, with no atoms changing places, and so with no segregation. The alloy is taken as random, in the host's structure, and needn't be stable so.", "method": "r²SCAN, with plane waves and PAW, in a leaning periodic cell of 72 atoms with no vacuum, and one fault in its 13 Å. The cell is a special quasirandom one of our own making, with as many guests in each plane, annealed so that their pairs, and the changes in those on slipping, are near a random alloy's. Its volume and atoms were relaxed. After each slip the atoms and the cell's height relaxed again, with each atomic plane's centre held sideways. The plane waves faded out smoothly about a cutoff of 360 eV, with Gaussian smearing of 0.2 eV, and energies are taken to zero width. It was relaxed on 3×3×2 k-points, and its energy is on 6×5×4. The DFT code's search for lower electronic states ran on each final structure, on the coarser mesh, and included magnetic ones. PBEsol and RPBE repeated every slip as single points on r²SCAN's structures, at 330 and 330 eV. The structures were scaled by 0.995 for PBEsol and 1.009 for RPBE, which brings the pure host to that functional's own volume. There is no spin–orbit coupling, and no vibration or temperature. r²SCAN took 3 such cells, from different seeds, and the energy is their mean. The other methods took the first alone, and add r²SCAN's change from that to the mean. The details below are the first's.", "known_errors": "The energy of slip hasn't been checked against measurements. Denser k-meshes moved three metallic alloys' energies by about 2 mJ/m² or less, which is up to a third of a small one. Six pure metals in this short cell were within 3 mJ/m² of their own records, which is 16% for Ag. Dilute cells from different seeds can be alike, and then understate the error. ", "fault_energy_mJ_per_m2": {"r2SCAN": 1951, "PBEsol": 1875, "RPBE": 1735}, "agreement": "The methods agree on the sign. They span 216, or 12% of their mean size.", "by_cell_r2SCAN_mJ_per_m2": [1951, 1951, 1951], "by_slip_mJ_per_m2": {"r2SCAN": [1954, 1933, 1940, 1948, 1967, 1964], "PBEsol": [1879, 1856, 1863, 1873, 1890, 1888], "RPBE": [1738, 1718, 1725, 1733, 1750, 1748]}, "standard_deviation_of_single_slips_r2SCAN_mJ_per_m2": 13.2, "at_the_fault_r2SCAN": {"on_the_coarser_mesh_mJ_per_m2": 1956, "expansion_along_the_normal_ang": 0.18, "bonds_across_a_plane": {"Ti–Ti": {"count": 0.2, "mean_ang": 2.76}, "Ti–W": {"count": 3.7, "mean_ang": 2.776}, "W–W": {"count": 20.2, "mean_ang": 2.783}}}, "before_the_slip_r2SCAN": {"a_ang": 3.166, "a_over_the_host's": 0.999, "bonds_in_the_cell": {"Ti–Ti": {"count": 1.0, "mean_ang": 2.778}, "Ti–W": {"count": 46.0, "mean_ang": 2.751}, "W–W": {"count": 241.0, "mean_ang": 2.74}}, "mean_bader_charges_e": {"W": -0.11, "Ti": 1.26}, "cell_ang": [[7.311, -5.17, 0.0], [1.828, 10.339, 0.0], [0.0, 0.0, 13.431]], "atoms_ang": ["W 0.914 1.300 1.120", "W 7.302 -1.295 1.108", "W 3.658 1.285 1.116", "W 2.739 3.875 1.128", "W 6.407 1.304 1.123", "W 5.490 3.884 1.110", "W 1.831 6.469 1.118", "W 8.221 3.887 1.116", "W 4.569 6.443 1.109", "Ti 1.837 -1.297 1.123", "W 5.478 -3.872 1.125", "W 4.582 -1.287 1.119", "W 0.006 -0.008 3.348", "W 6.407 -2.591 3.363", "W 2.739 0.022 3.375", "W 1.816 2.579 3.356", "W 5.486 -0.007 3.357", "W 4.572 2.588 3.357", "W 0.909 5.165 3.360", "W 7.310 2.588 3.344", "W 3.656 5.167 3.345", "W 2.731 7.745 3.372", "W 6.395 5.163 3.374", "Ti 3.650 -2.569 3.334", "W 0.906 1.287 5.603", "W 7.313 -1.295 5.598", "W 3.649 1.288 5.583", "W 2.752 3.876 5.603", "W 6.395 1.306 5.603", "W 5.494 3.872 5.595", "W 1.813 6.463 5.586", "W 8.226 3.877 5.604", "Ti 4.563 6.457 5.604", "W 1.827 -1.293 5.593", "W 5.488 -3.869 5.588", "W 4.570 -1.294 5.605", "W -0.011 0.002 7.845", "W 6.407 -2.579 7.828", "W 2.741 0.007 7.829", "W 1.817 2.578 7.837", "W 5.485 -0.006 7.828", "Ti 4.567 2.578 7.832", "W 0.914 5.173 7.833", "W 7.321 2.577 7.848", "W 3.642 5.172 7.843", "W 2.746 7.745 7.826", "W 6.380 5.163 7.826", "W 3.666 -2.588 7.856", "W 0.923 1.296 10.065", "W 7.300 -1.292 10.082", "W 3.656 1.275 10.090", "W 2.751 3.876 10.057", "W 6.393 1.301 10.064", "W 5.489 3.888 10.084", "W 1.834 6.468 10.088", "W 8.233 3.874 10.071", "W 4.559 6.461 10.075", "W 1.821 -1.294 10.073", "Ti 5.490 -3.876 10.078", "W 4.564 -1.293 10.059", "W 0.005 0.006 12.311", "W 6.406 -2.589 12.311", "W 2.736 0.008 12.301", "W 1.829 2.588 12.312", "Ti 5.484 -0.001 12.321", "W 4.564 2.596 12.315", "W 0.927 5.168 12.312", "W 7.308 2.578 12.314", "W 3.653 5.168 12.321", "W 2.738 7.753 12.309", "W 6.396 5.162 12.307", "W 3.661 -2.577 12.308"]}, "run_times": ["r²SCAN relaxation of the perfect crystal, in the DFT code (1 atoms): 11 s on 8 vCPUs (AMD EPYC).", "r²SCAN relaxation and single point of the perfect alloy, in the DFT code, 3 runs (72 atoms): 436 to 748 s each on 16 vCPUs (AMD EPYC).", "r²SCAN relaxation and single point of the alloy, slipped on one plane, in the DFT code, 18 runs (72 atoms): 438 to 678 s each on 16 vCPUs (AMD EPYC).", "PBEsol search for the perfect crystal's volume, in the DFT code (1 atoms): 5 s on 8 vCPUs (AMD EPYC).", "PBEsol single points on r²SCAN's structures, in the DFT code, 7 runs (72 atoms): 162 to 222 s each on 16 vCPUs (AMD EPYC).", "RPBE search for the perfect crystal's volume, in the DFT code (1 atoms): 5 s on 8 vCPUs (AMD EPYC).", "RPBE single points on r²SCAN's structures, in the DFT code, 7 runs (72 atoms): 185 to 217 s each on 16 vCPUs (AMD EPYC)."]}